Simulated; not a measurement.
{"material": "P6/mmm VB₂(10-12) on P6₃/mmc AgAlO₂(10-10)", "family": "metals on semiconductors and insulators", "design": {"substrate": "AgAlO2", "film": "VB2", "fit": 1}, "method": "One abrupt interface between two stoichiometric slabs in vacuum, at 0 K, with the film strained to the substrate. Each crystal was relaxed beforehand in r²SCAN+rVV10 in VASP. The learned potential PET-MAD ranked its faces and endings, and with D3 chose the arrangement, and but for a ferromagnet set the film's thinning and inner displacements and each slab's far face, which DFT holds as they are. r²SCAN+rVV10 in our DFT code (PAW, 480 eV, dipole correction) relaxed up to 6 Å on each side of the interface, and the same atoms of each slab alone, for up to three pairs of endings. The values are those of the pair with the highest work of separation less what its two cuts cost in the potential. Band edges are those of the unstrained bulk crystals in HSE06, plus any spin–orbit shift from r²SCAN in VASP, lined up by the atoms' potentials in each slab's middle, and followed to the interface along any field there.", "check_against_measurements": {"summary": "The barriers were compared with published measurements on 249 pairs, whatever face was measured and with a pair's two barriers related by its measured gap, and were 0.45 eV off for electrons and 0.53 for holes (root mean square), with the largest misses on wide gaps. Their differences between two substrates under one metal beat predicting none, though for electrons only narrowly without the gaps of over 5 eV, but those between two metals on one substrate didn't: they were 0.44 eV off against 0.38, though 70% of those measured at 0.2 eV or more had the right sign. The works were compared with those of 62 pairs, mostly from liquid drops on ceramics or glass and then raised by 28% (the median by which the solid metals' calculated surface energies exceed their liquids' measured surface tensions), and were 0.76 J/m² too high on average, most of all on nitrides, SiC and diamond, and their differences were worse than predicting none (1.04 against 0.54 J/m²). The dipole is unchecked. Where two metals' barriers were calculated to differ by 0.65 eV or more, the measured difference was typically a third of that, so a ranking of metals is the calculation's, and may not hold in real contacts. The 25 electron barriers that were calculated at 0.6 eV or less, with 1.5 eV or more for holes, were 0.5 eV too low on average. About a fifth of the library was added after this comparison: most of its magnets, ordered alloys and semimetals, every crystal of over 24 atoms, and those with Pr, Nd or a noble gas. Eleven electron barriers with those metals, seven of them Cr's, were then 0.77 eV off, or 0.43 without Cr on BN, which was 2.2 eV too low. Three more were stopped unfinished.", "properties": {"electron barrier": {"bar": "missed, with an error in a change of substrate of 0.63 eV, against a bar of 0.40 and 1.31 for predicting no change", "least_change_taken_as_resolved": "0.65 eV"}, "hole barrier": {"bar": "missed, with an error in a change of substrate of 0.80 eV, against a bar of 0.40 and 1.71 for predicting no change", "least_change_taken_as_resolved": "0.8 eV"}}, "failed": {"a barrier's change between two metals on one substrate": "an error of 0.44 eV, against a bar of 0.40 and 0.38 for predicting no change", "work of separation": "an error in a change of 1.04 J/m², against a bar of 0.45 and 0.54 for predicting no change"}}, "warnings": ["Nothing tests whether the two crystals would react, or whether this interface could be grown. Other faces, endings or oxygen contents can give very different values."], "caution": "Some of these results are doubtful; see the notes after them.", "substrate": {"formula": "AgAlO2", "space_group": "P6_3/mmc", "lattice_lengths_A": [2.869, 2.869, 12.224], "face": "(10-10)", "cells_in_the_ending": 1, "outer_planes_before_relaxing": "AgO₂, Al₂ at 0.8 Å, AgO₂ at 1.7 Å, AgO₂ at 2.5 Å", "hse06_gap_eV": 2.88, "spin_orbit_coupling_included": true, "bare_ionisation_energy_eV": 6.54, "bare_electron_affinity_eV": 3.66}, "film": {"formula": "VB2", "space_group": "P6/mmm", "lattice_lengths_A": [2.986, 2.986, 3.008], "face": "(10-12)", "cells_in_the_ending": 1, "outer_planes_before_relaxing": "V, B at 0.4 Å, B at 0.9 Å, V at 1.3 Å", "bare_work_function_eV": 3.89}, "fit": "2 cells of VB₂(10-12) on 1 of AgAlO₂(10-10), with [1-210] along [1-210], in 35.1 Å² and 112 atoms; the film is strained by +2.2% and −3.9% in the plane and +0.5% along its normal", "values": {"electron_barrier_eV": 0.79, "hole_barrier_eV": 2.09, "work_of_separation_J_per_m2": 2.46, "shortest_distance_across_A": 1.85, "interface_dipole_eV": -0.56}, "standard_errors": {}, "definitions": {"electron_barrier_eV": "The substrate's conduction edge less the Fermi level.", "hole_barrier_eV": "The Fermi level less the substrate's valence edge.", "work_of_separation_J_per_m2": "The energy to part the interface into two relaxed slabs, with the film still strained.", "shortest_distance_across_A": "The shortest distance between an atom of the substrate and one of the film.", "interface_dipole_eV": "How far joining raises the film's levels against the substrate's, from where a common vacuum level puts them."}, "search": ["the learned potential PET-MAD, with D3's dispersion, relaxed 32 placings of 2 pairs of endings, and has a work of separation of 2.58 J/m² for this one", "AgAlO₂ ends, before relaxing and in one cell of its face, in AgO₂, Al₂ at 0.8 Å, AgO₂ at 1.7 Å, AgO₂ at 2.5 Å", "VB₂ ends, before relaxing and in one cell of its face, in V, B at 0.4 Å, B at 0.9 Å, V at 1.3 Å"], "other_endings": ["in the same DFT with VB₂ ending in B, B at 0.4 Å, V at 0.9 Å, B at 1.3 Å, which ranks 0.79 J/m² behind: electron barrier 0.31 eV, hole barrier 2.57 eV, dipole +1.20 eV and work of separation 1.66 J/m²"], "bonding": "shortest distance across 1.85 Å (V–O, the film's atom first); contacts within 1.17 times their covalent radii and 0.7 Å of both atoms' shortest: V–O 5.7 per nm² at 1.85–1.89 Å, B–Ag 2.9 per nm² at 2.17 Å", "structure": {"cell_A": [[2.869, 0.0, 0.0], [0.0, 12.224, 0.0], [0.0, 0.0, 44.8]], "symbols": "Ag O O Al Al Ag O O Ag O O Al Al Ag O O Ag O O Al Al Ag O O Ag O O Al Al Ag O O Ag O O Al Al Ag O O Ag O O Al Al Ag O O Ag O O Al Al Ag O O Ag O O Al Al Ag O O B B V B B V B B V B B V B B V B B V B B V B B V B B V B B V B B V B B V B B V B B V B B V B B V", "substrate_atoms": 64, "positions_from_the_learned_potential_A": [[0.0, 3.05, 6.88], [2.87, 0.95, 7.06], [2.87, 5.16, 7.06], [1.43, 0.21, 7.89], [1.43, 5.9, 7.89], [0.0, 9.17, 8.6], [2.87, 11.29, 8.6], [2.87, 7.04, 8.6], [1.43, 3.05, 9.47], [1.43, 0.96, 9.58], [1.43, 5.15, 9.58], [2.87, 12.2, 10.35], [2.87, 6.13, 10.35], [1.44, 9.17, 11.13], [1.43, 11.25, 11.16], [1.43, 7.08, 11.16], [0.0, 3.06, 11.98], [0.0, 0.94, 12.0], [2.87, 5.17, 12.0], [1.43, 0.0, 12.82], [1.43, 6.11, 12.82], [2.87, 9.17, 13.65], [2.87, 11.27, 13.65], [2.87, 7.07, 13.65], [1.43, 3.06, 14.48], [1.43, 0.95, 14.48], [1.43, 5.16, 14.48], [0.0, 0.0, 15.31], [0.0, 6.11, 15.31], [1.43, 9.17, 16.14], [1.43, 11.27, 16.14], [1.43, 7.07, 16.14], [0.0, 3.06, 16.97], [0.0, 0.95, 16.97], [0.0, 5.16, 16.97], [1.43, 0.0, 17.79], [1.43, 6.11, 17.79], [2.87, 9.17, 18.62], [2.87, 11.27, 18.62], [2.87, 7.07, 18.62], [1.43, 3.06, 19.45], [1.43, 0.95, 19.45], [1.43, 5.16, 19.45], [0.0, 0.0, 20.28], [0.0, 6.11, 20.28], [1.44, 9.17, 21.19], [1.44, 11.26, 21.12], [1.43, 7.08, 21.12], [0.0, 3.06, 21.93], [0.0, 0.94, 21.93], [0.0, 5.17, 21.93], [1.44, 12.2, 22.73], [1.44, 6.16, 22.73], [0.0, 9.24, 24.64], [0.0, 11.31, 23.66], [0.0, 7.04, 23.66], [1.44, 3.06, 24.46], [1.44, 1.04, 24.35], [1.44, 5.08, 24.35], [0.01, 0.13, 25.16], [0.0, 5.99, 25.14], [1.43, 8.63, 26.92], [1.44, 12.05, 26.35], [1.44, 6.33, 26.33], [1.44, 2.36, 37.92], [0.0, 1.51, 37.69], [2.87, 3.67, 37.1], [0.0, 6.06, 36.95], [1.43, 5.3, 36.46], [1.44, 1.48, 35.87], [1.44, 3.83, 35.46], [0.0, 3.03, 35.02], [0.0, 5.34, 34.6], [0.0, 1.51, 34.17], [1.44, 0.74, 33.74], [1.44, 3.06, 33.31], [1.44, 5.36, 32.88], [0.0, 4.59, 32.44], [0.0, 0.79, 32.01], [0.0, 3.1, 31.57], [1.44, 2.32, 31.14], [1.44, 4.62, 30.73], [1.44, 0.83, 30.24], [0.0, 6.14, 29.81], [0.0, 2.39, 29.47], [2.87, 4.58, 28.82], [1.43, 3.8, 28.55], [1.44, 6.07, 28.18], [1.44, 8.47, 37.92], [0.0, 7.62, 37.69], [2.87, 9.78, 37.1], [0.0, 12.18, 36.95], [1.43, 11.42, 36.46], [1.44, 7.59, 35.87], [1.44, 9.94, 35.46], [0.0, 9.14, 35.02], [0.0, 11.45, 34.6], [0.0, 7.63, 34.17], [1.44, 6.85, 33.74], [1.44, 9.17, 33.31], [1.44, 11.48, 32.88], [0.0, 10.71, 32.45], [0.0, 6.89, 32.01], [0.0, 9.21, 31.57], [1.44, 8.43, 31.15], [1.44, 10.74, 30.76], [1.43, 6.92, 30.25], [0.0, 0.05, 29.81], [0.0, 8.48, 29.48], [0.0, 10.72, 28.95], [1.44, 9.97, 28.61], [1.44, 12.13, 28.17]], "relaxed_positions_A": [[0.0, 3.05, 6.88], [2.87, 0.95, 7.06], [2.87, 5.16, 7.06], [1.43, 0.21, 7.89], [1.43, 5.9, 7.89], [0.0, 9.17, 8.6], [2.87, 11.29, 8.6], [2.87, 7.04, 8.6], [1.43, 3.05, 9.47], [1.43, 0.96, 9.58], [1.43, 5.15, 9.58], [2.87, 12.2, 10.35], [2.87, 6.13, 10.35], [1.44, 9.17, 11.13], [1.43, 11.25, 11.16], [1.43, 7.08, 11.16], [0.0, 3.06, 11.98], [0.0, 0.94, 12.0], [2.87, 5.17, 12.0], [1.43, 0.0, 12.82], [1.43, 6.11, 12.82], [2.87, 9.17, 13.65], [2.87, 11.27, 13.65], [2.87, 7.07, 13.65], [1.43, 3.06, 14.48], [1.43, 0.95, 14.48], [1.43, 5.16, 14.48], [0.0, 0.0, 15.31], [0.0, 6.11, 15.31], [1.43, 9.17, 16.14], [1.43, 11.27, 16.14], [1.43, 7.07, 16.14], [0.0, 3.06, 16.97], [0.0, 0.95, 16.97], [0.0, 5.16, 16.97], [1.43, 0.0, 17.79], [1.43, 6.11, 17.79], [2.87, 9.17, 18.62], [2.87, 11.27, 18.62], [2.87, 7.07, 18.62], [1.43, 3.06, 19.45], [1.43, 0.95, 19.45], [1.43, 5.16, 19.45], [0.0, 0.0, 20.28], [0.0, 6.11, 20.28], [1.43, 9.17, 21.24], [1.43, 11.25, 21.12], [1.43, 7.08, 21.12], [0.0, 3.05, 21.93], [0.0, 0.94, 21.93], [0.0, 5.16, 21.92], [1.43, 12.2, 22.74], [1.43, 6.13, 22.73], [0.0, 9.18, 24.51], [0.0, 11.3, 23.65], [0.0, 7.02, 23.64], [1.43, 3.04, 24.46], [1.43, 1.02, 24.35], [1.43, 5.06, 24.35], [0.0, 0.1, 25.16], [0.0, 5.99, 25.14], [1.43, 8.67, 26.89], [1.43, 12.0, 26.33], [1.43, 6.34, 26.31], [1.43, 2.38, 37.95], [-0.0, 1.53, 37.72], [2.87, 3.69, 37.12], [-0.0, 6.08, 36.97], [1.43, 5.32, 36.48], [1.44, 1.5, 35.89], [1.43, 3.85, 35.48], [-0.0, 3.05, 35.05], [-0.0, 5.36, 34.62], [0.0, 1.53, 34.19], [1.43, 0.76, 33.76], [1.44, 3.08, 33.33], [1.43, 5.38, 32.89], [0.0, 4.61, 32.45], [0.0, 0.8, 32.03], [0.0, 3.11, 31.58], [1.44, 2.34, 31.15], [1.44, 4.65, 30.74], [1.44, 0.85, 30.25], [0.0, 6.15, 29.79], [0.0, 2.4, 29.48], [2.87, 4.58, 28.83], [1.44, 3.82, 28.56], [1.44, 6.04, 28.17], [1.43, 8.49, 37.95], [-0.0, 7.64, 37.72], [2.87, 9.8, 37.12], [-0.0, 12.2, 36.97], [1.43, 11.44, 36.48], [1.44, 7.61, 35.89], [1.43, 9.96, 35.48], [-0.0, 9.16, 35.05], [-0.0, 11.47, 34.62], [0.0, 7.65, 34.19], [1.43, 6.87, 33.76], [1.44, 9.19, 33.33], [1.43, 11.49, 32.9], [0.0, 10.72, 32.46], [0.0, 6.91, 32.01], [0.0, 9.22, 31.58], [1.44, 8.44, 31.14], [1.44, 10.77, 30.76], [1.44, 6.94, 30.23], [0.0, 0.08, 29.81], [0.0, 8.51, 29.47], [0.0, 10.74, 28.95], [1.44, 10.0, 28.6], [1.44, 12.14, 28.17]], "largest_force_eV_per_A": 0.072}, "notes_on_the_results": {"known_limit": "The crystals have begun to react or mix, which the values include, where atoms have lost at least half of their shortest bonds to their own crystal and are bonded to the other: 1 Ag of AgAlO₂ (from O to B). Against measurements of liquid metals on crystals with a gap, this method's works of separation did worse than predicting no change. They are those of ideal, clean faces, and can be many times the measured ones, above all on diamond, SiC and nitrides. Where a line on other endings gives only their values, their warnings weren't printed. Such an ending may have a field, charge in its bands, next to no gap or rearranged atoms, as about half of those in a test of junctions did."}, "run_times": ["structure search with the learned potential PET-MAD and D3 (112 atoms): 306 s on 16 vCPUs (AMD EPYC).", "r²SCAN+rVV10 potentials and edges of a bulk crystal in our DFT code (8 atoms): 3 s on 16 vCPUs (AMD EPYC).", "HSE06 band edges of a bulk crystal in our DFT code (8 atoms): 8 s on 16 vCPUs (AMD EPYC).", "r²SCAN+rVV10 relaxation of a slab in our DFT code, 5 runs (48 to 112 atoms): 27 to 316 s each on 16 vCPUs (AMD EPYC, Intel Xeon).", "r²SCAN+rVV10 single point of a slab in our DFT code, 5 runs (48 to 112 atoms): 24 to 453 s each on 16 vCPUs (AMD EPYC, Intel Xeon)."]}